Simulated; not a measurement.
{"reaction": "WO(NH2)Cl3 + NH3 → WO(NH2)2Cl2 + HCl", "what": "Protolysis in the gas: the NH2 of NH3 takes the place of Cl on W, and that leaves with its H.", "about": "One reaction of two uncharged molecules in the gas. The first is a precursor for atomic layer or chemical vapour deposition, a fragment of one or the product of its earlier exchanges, and the other a co-reactant, etchant, by-product or radical that it may meet. Such reactions run where doses overlap, and are only analogues of those on a surface. The reaction was listed by rule, so the same pair may react faster in another way, and its molecules may never have been made. Each is taken as a monomer, though some, such as BH3 and many of Al's, dimerise. Formulas show which atoms are joined, and no multiple bonds.", "method": {"program": "PySCF 2.15.1, in Gaussian basis sets with density fitting. Elements beyond Kr have scalar-relativistic core potentials, and lighter ones no relativity.", "search": "The learned potential OrbMol-v2 searched each molecule's shapes, conformers and spins. It sought the path from random guesses with the bonds half made, and by drawing the free molecules together, and followed each saddle down on both sides. Isomers of one complex are taken to interconvert freely.", "structures": "The lowest few forms of each molecule and the lowest path's saddles were relaxed in ωB97X-D3(BJ), in def2-TZVP with def2-SVP on C and H. So were that path's intermediates, and the reactants' complex and the deepest one where the potential binds them by over 34 kJ/mol, in one whole spin. That functional also gave the harmonic vibrations (by finite differences), the dipoles, the Mayer bond orders and the Hirshfeld charges, whose free atoms are spherical, spin-restricted Hartree–Fock ones.", "energies": "Single points on those structures in def2-TZVPD, with no counterpoise correction. ωB97M-V is the main method, and each molecule has the spin that is lowest in it. Open shells are unrestricted, and so is a singlet saddle, pair's complex or molecule with a partly filled d shell, where ωB97X-D3(BJ) finds that lower. Those states were tested for stability only in that functional, from which the others start. The d⁰ molecules of Cr, Ru and Os were tested too, unless a doubt says otherwise, but are taken as open shells only where all four functionals prefer that by 8 kJ/mol or more, since exact exchange favours it. Other singlet molecules are restricted and untested. r²SCAN has no exact exchange, and usually puts barriers too low. Spin–orbit coupling is left out, but for the levels of free O, OH and halogen atoms, which are from separate first-order PBE0 runs in our DFT code.", "CCSD(T)": "On restricted Hartree–Fock orbitals with a frozen core, in def2-TZVPP, plus MP2's change on going to def2-QZVPP. It isn't extrapolated to a complete basis. Transition metals' outer s and p shells, and the d shells of Ga to Br and In to I, are correlated in these valence bases with no counterpoise correction, which overbinds their saddles and complexes (by up to 26 kJ/mol, or 39%, in a few tests in MP2).", "thermal_terms": "Ideal gases at 1 bar, of rigid rotors with unscaled harmonic vibrations, each in one conformer. The entropy of modes under about 100 cm⁻¹ is damped by Grimme's formula. All the methods share these terms."}, "known_errors": ["Against measurements on small molecules, ωB97M-V missed three of our five marks. Its reaction enthalpies are off by 7 kJ/mol on average (8%) in 27 cases with no transition metal, which passed, and by 20 (24%) in 14 with one, which missed. Its 16 rates of abstraction are off threefold on average, which passed. Its 12 other rates are off twentyfold, and their changes between like cases by 106%, which missed. The worst are its only two of transition metals: Ti(NMe2)4 with NH3 is ten million times too slow, for no known reason, and Fe(CO)4 with H2, which changes spin, 20,000 times too fast. Its 20 activation energies are off by 7 kJ/mol (42%), which missed. In that order CCSD(T), which lacks that Ti case, is off by 6%, 16%, elevenfold, eightfold and 21%. Four more cases have no calculated rate. Nearly all the rates are of silanes and germanes, and none is of Mo, W, Ru, Rh or Ir, nor of an exchange between centres, a silylation, an addition to an oxo or a transfer of O.", "In 47 random cases with a rate, most of them small, a separate search from other random starts gave one over ten times higher in 1 (2%), by 300,000 times, and over ten times lower in 2.", "DFT refines only the potential's lowest saddle for a stage, unless that fails. "], "molecules": {"WO(NH2)Cl3": {"spin": "singlet", "reacting_bonds": ["W–Cl 2.32 Å, order 1.05"], "charges_e": ["W +0.71"], "dipole_D": 4.49, "symmetry_number": 1}, "NH3": {"spin": "singlet", "reacting_bonds": ["H–N 1.01 Å, order 1.00"], "dipole_D": 1.7, "symmetry_number": 3}, "WO(NH2)2Cl2": {"spin": "singlet", "reacting_bonds": ["W–N 1.92 Å, order 1.27"], "charges_e": ["W +0.72"], "dipole_D": 3.3, "symmetry_number": 1}, "HCl": {"spin": "singlet", "reacting_bonds": ["H–Cl 1.28 Å, order 0.99"], "dipole_D": 1.26, "symmetry_number": 1}}, "reaction_enthalpy_at_298_K_kJ_mol": {"ωB97M-V": 4.3, "PW6B95-D3(BJ)": 12.6, "PBE0-D3(BJ)": 13.3, "r²SCAN-D4": 14.6, "CCSD(T)": 1.7, "range": "12.9 kJ/mol, 139% of their mean size", "signs": "too near zero to tell"}, "of_which_zero_point_kJ_mol": -3.3, "reaction_entropy_at_298_K_J_mol_K": -15.8, "ωB97M-V_reaction_free_energy_at_1_bar_kJ_mol": {"100 °C": 9.8, "200 °C": 10.5, "300 °C": 11.1, "400 °C": 11.5}, "paths": [{"whole_spin": "singlet", "tries": 288, "path": "The lowest found, which DFT didn't confirm whole, so it has no rate. A lower one may exist.", "stages": [{"no_saddle_in_DFT": "The potential has one between the reactants' complex and the products' complex. DFT converged no saddle from it.", "electronic_energy_of_the_potentials_saddle_over_the_free_reactants_kJ_mol": {"ωB97M-V": 10.4, "PW6B95-D3(BJ)": 15.5, "PBE0-D3(BJ)": 7.8, "r²SCAN-D4": 5.6, "range": "9.9 kJ/mol, 101% of their mean size", "signs": "agree"}}], "lowest_complexes_found": [{"what": "the reactants' complex", "enthalpy_over_the_free_reactants_at_298_K_kJ_mol": {"ωB97M-V": -103.0, "PW6B95-D3(BJ)": -95.8, "PBE0-D3(BJ)": -97.8, "r²SCAN-D4": -95.4, "range": "7.6 kJ/mol, 8% of their mean size", "signs": "agree"}, "entropy_at_298_K_J_mol_K": -153.2, "parting": ["W–Cl 2.45 Å, order 0.86", "H–N 1.02 Å, order 0.95"], "forming": ["W–N 2.29 Å, order 0.48", "H–Cl 2.68 Å, order 0.02"], "charge_on_the_first_reactants_atoms_e": -0.27}]}], "run_times": ["search over shapes, conformers and spins, with the learned potential OrbMol-v2, 4 runs (2 to 10 atoms): 10 to 38 s each on 4 vCPUs (AMD EPYC).", "ωB97X-D3(BJ) relaxations and vibrations, and single points in four functionals, in PySCF, 2 runs (8 to 10 atoms): 793 to 1,172 s each on 8 vCPUs (Intel Xeon).", "ωB97X-D3(BJ) relaxations and vibrations, and single points in four functionals, in PySCF, 2 runs (2 to 4 atoms): 8 to 16 s each on 4 vCPUs (AMD EPYC).", "search for a reaction's path, with the learned potential OrbMol-v2, 2 runs (12 atoms): 378 to 448 s each on 16 vCPUs (AMD EPYC, Intel Xeon).", "ωB97X-D3(BJ) saddle search and vibrations, and single points in four functionals, in PySCF (12 atoms): 4,948 s on 8 vCPUs (AMD EPYC).", "ωB97X-D3(BJ) relaxation of a complex, its vibrations, and single points in four functionals, in PySCF (12 atoms): 1,028 s on 8 vCPUs (AMD EPYC).", "CCSD(T) in a triple-zeta basis, and MP2 in that and a quadruple-zeta one, in PySCF, 2 runs (8 to 10 atoms): 1,189 to 1,611 s each on 16 vCPUs (AMD EPYC).", "CCSD(T) in a triple-zeta basis, and MP2 in that and a quadruple-zeta one, in PySCF, 2 runs (2 to 4 atoms): 4 to 8 s each on 4 vCPUs (AMD EPYC)."]}